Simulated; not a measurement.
{"title": "Electromigration barriers: the Au interstitial in AuAl2", "crystal": {"formula": "AuAl2", "structure": "fluorite", "space group": "Fm-3m (225)", "r²SCAN conventional cell's edges in Å, and its angles": [6.012, 6.012, 6.012, 90.0, 90.0, 90.0]}, "method": "Plane-wave PAW DFT in our DFT code, in a periodic cell of 96 sites, at the perfect crystal's lattice at 0 K, with no spin–orbit coupling or zero-point energy. The learned potential PET-MAD proposed the starting structures, and gives none of the values. Structures and vibrations are r²SCAN's, without spin, with 0.25 eV of Gaussian smearing and k-points about 0.26 Å⁻¹ apart. Energies are single points on an interpolated mesh that is three times as fine, extrapolated from 0.15 eV of smearing to none, each with a search for lower electronic and magnetic states at 0.37 Å⁻¹. PBEsol and RPBE take those structures, scaled to their own volumes of the crystal. The smooth cutoff's middle is 420 eV in r²SCAN and 360 eV in the others. Each energy is corrected to zero pressure, by r²SCAN's stress and bulk modulus.", "lab_check": "This method missed its lab check. The main method differed from the measured values of 12 energies of vacancies' formation and migration by 12% on average; 5 elements' activation energies of self-diffusion by 3% on average; 5 elements' diffusion coefficients at high temperatures by a factor of 6.9 on average (all too low); 7 tracers' activation energies in compounds by 27% on average (5 too high); and 4 tracers' diffusion coefficients in compounds by a factor of 110 on average (all too low). Those are in Al, Co, Cu, Mo, MoSi2, Ni2Si, Ni3Al, NiAl, TiAl and W, and we found no firm value for Ru, Rh or Ir. Only the compounds' tracers were outside our limits. Compounds were taken as exactly stoichiometric, though a slight excess of one element can move their energies by more than these misses.", "our_tests": "In r²SCAN, in five or six crystals of high symmetry, cells of over twice the size moved 24 single defects' formation energies by 2% on average (0.13 eV at most), and 10 vacancies' barriers by 2% (0.08 eV). One of those cells' 9 searches for an interstitial missed its lowest form, by 0.2 eV. Denser k-points moved such energies by under 1% on average, and prefactors by up to threefold. A second search, on another potential, repeated 20 of 20 defects' barriers, and VASP's single points differed on 13 by under 1% on average (0.04 eV at most). A search can still miss a lower form or route. ", "about": "As this defect travels it carries 1 Au atom with it. A migration barrier is the highest saddle of the lowest route found on which the defect advances without end, over the lowest form that has the same atoms, which needn't lie on that route. How much it carries depends on its number too, so the activation energy adds its formation energy, with atoms taken from or given to the bulk. That is an effective energy at 300 °C, with the chemical potentials that the bulk's single defects set at the exact composition. Rates are from classical harmonic transition-state theory, with the forms in equilibrium with each other, and are poor for barriers under about 0.15 eV. All methods use r²SCAN's vibrations of all the free atoms, in which any mode under 1.0 THz counts as that, but for a saddle's unstable one. Diffusion is that of a walk on the listed hops. A hop with no prefactor of its own takes that of r²SCAN's limiting one, and a form with no vibrations of its own takes the entropy of r²SCAN's lowest. The walk's count of parallel paths can be threefold off. The temperatures stand for a working chip, an accelerated test and the hottest step in making its wiring, at zero pressure. The current's force isn't calculated here. Lengths are in Å, volumes in Å³, charges in e and moments in μB. Bader charges are rough, and are left out where the program found their basins unstable.", "search": {"about": "The potential tried the extra atom's hops, alone and in exchange with a neighbour. The defect could have at most two further misplaced atoms or empty sites, within about 5 Å. It sought no saddle over 7 eV. r²SCAN screened the likely hops by single points, and refined the lowest routes by climbing-image elastic bands.", "on the potential": {"forms": 2, "elastic bands": 10}, "in r²SCAN": {"single points": 3, "relaxations": 2, "elastic bands": 1}}, "effective formation energy of its lowest form, eV": {"r²SCAN": 1.48, "PBEsol": 1.25, "RPBE": 1.3, "spread": "0.23 eV, or 17% of their mean size"}, "supercell": [[0.0, 12.0242, 0.0], [0.0, 0.0, 12.0242], [12.0242, 0.0, 0.0]], "perfect crystal, in r²SCAN": {"Al": {"mean Bader charge": 1.91, "mean Bader volume": 7.7}, "Au": {"mean Bader charge": -3.81, "mean Bader volume": 39.0}}, "forms, with energies over each method's lowest": [{"form": 1, "energy, eV": {"r²SCAN": 0.0, "PBEsol": 0.0, "RPBE": 0.0}, "in r²SCAN": {"parts": [{"part": "Au interstitial", "neighbours": {"Al": "8 at 2.72", "Au": "6 at 3.05"}, "Bader charge": -1.52, "Bader volume": 22.5}], "structure": {"elements, in order": "Al64Au33", "positions": [[10.5899, 4.5779, 4.5777], [10.5902, 4.578, 1.435], [1.5075, 7.5198, 4.502], [10.5899, 1.4346, 4.5781], [1.5076, 4.5021, 7.5196], [1.5088, 1.4874, 1.4873], [4.5038, 4.5247, 4.5248], [4.5037, 4.5246, 1.4876], [7.4989, 7.5207, 4.5245], [7.4993, 7.5207, 1.4873], [10.5367, 10.5158, 4.5245], [10.5366, 10.5158, 1.487], [1.5087, 1.4873, 4.5251], [4.5038, 1.4873, 4.5247], [7.4992, 4.5247, 7.521], [7.4474, 4.5776, 4.578], [10.5139, 7.5199, 7.5196], [10.5368, 7.5209, 4.5248], [1.5183, 10.5056, 7.5305], [7.4991, 1.4873, 7.5207], [10.5369, 4.5248, 10.5158], [10.5372, 4.525, 7.5208], [1.5182, 7.5307, 10.5056], [10.5367, 1.4871, 10.5154], [1.5087, 4.5248, 1.4872], [1.5076, 7.5198, 1.51], [4.5043, 10.5165, 4.502], [4.5041, 10.5166, 1.5099], [7.4474, 1.4346, 4.5782], [1.5088, 4.525, 4.5251], [4.4935, 7.5305, 7.5305], [4.5044, 7.5197, 4.5021], [7.5219, 10.5163, 7.5197], [7.4991, 10.5157, 4.5243], [10.5371, 1.4873, 7.5208], [1.5076, 1.5101, 7.5197], [4.5042, 4.5022, 10.5164], [4.5044, 4.502, 7.5199], [7.522, 7.5196, 10.5164], [7.522, 7.5199, 7.5198], [10.514, 10.5166, 10.5164], [10.5139, 10.5164, 7.5194], [1.5077, 1.51, 10.5164], [4.5042, 1.5098, 10.5165], [7.4471, 4.5777, 1.4346], [7.4997, 4.5244, 10.5158], [10.5368, 7.5209, 1.4869], [10.5141, 7.5197, 10.5164], [1.5076, 10.5165, 1.5099], [1.5075, 10.5164, 4.502], [4.5043, 1.5099, 7.5198], [1.5183, 7.5307, 7.5305], [4.4936, 10.5059, 10.506], [4.4936, 10.5057, 7.5306], [7.4998, 1.4874, 10.5158], [1.5077, 4.5022, 10.5166], [4.5042, 7.5197, 1.5099], [4.4936, 7.5304, 10.5058], [7.4994, 10.5155, 1.4871], [7.522, 10.5165, 10.5162], [10.5909, 1.4348, 1.4348], [1.5183, 10.5058, 10.5057], [4.5036, 1.4875, 1.4876], [7.4466, 1.4346, 1.435], [5.9826, -0.0294, -0.0295], [9.0192, 3.0057, -0.0457], [9.018, -0.0457, 3.0055], [0.0297, -0.0295, -0.0296], [3.0061, 3.0061, 0.0058], [5.9826, 6.0415, -0.0296], [9.018, 9.0181, 0.0055], [3.0059, 0.0059, 3.0062], [5.9665, 3.0062, 3.0064], [9.0184, 6.0583, 3.0059], [5.9826, -0.0297, 6.0418], [9.0186, 3.0065, 6.0584], [9.018, 0.0058, 9.0177], [0.0296, 6.0418, -0.0295], [3.0059, 9.0181, 0.007], [0.0463, 3.0063, 3.0067], [3.0059, 6.0063, 3.0061], [6.0176, 9.0182, 3.0058], [0.0296, -0.0297, 6.0418], [3.0063, 3.0061, 6.0063], [5.9827, 6.0415, 6.0419], [9.0177, 9.0182, 6.0058], [3.0059, 0.0069, 9.0181], [6.0177, 3.0059, 9.0184], [9.0181, 6.0062, 9.018], [-0.0061, 9.0183, 3.0058], [0.0294, 6.0419, 6.0417], [3.0059, 9.0181, 6.005], [-0.0059, 3.0062, 9.0182], [3.0058, 6.0051, 9.0181], [6.0189, 9.018, 9.0183], [-0.0074, 9.0184, 9.018], [9.0195, 3.0055, 3.0063]]}}}, {"form": 2, "energy, eV": {"r²SCAN": 1.01, "PBEsol": 1.01, "RPBE": 0.89}, "in r²SCAN": {"parts": ["Au on Al's site", {"part": "Al interstitial", "neighbours": {"Au": "1 at 2.60, 3 at 3.00, 3 at 3.06", "Al": "3 at 2.71, 4 at 2.77"}}], "the parts' distances from each other, from an antisite's lattice site": [2.55]}}], "hops, with energies likewise": [{"hop": 1, "from form": 2, "to form": 1, "moves": ["Au goes 2.59 Å along about ⟨111⟩, from Al's site to off the sites", "Al goes 2.51 Å along about ⟨-111⟩, from off the sites to Al's site"], "saddle, eV": {"r²SCAN": 1.4, "PBEsol": 1.37, "RPBE": 1.13}, "r²SCAN Vineyard prefactor from form 1, THz": 1.1}], "directions": {"in any direction": {"the hops in one period of r²SCAN's route, each in some orientation and sense": [1, 1], "limiting hop": {"r²SCAN": 1, "PBEsol": 1, "RPBE": 1}, "migration barrier, eV": {"r²SCAN": 1.4, "PBEsol": 1.37, "RPBE": 1.13, "spread": "0.27 eV, or 21% of their mean size"}, "activation energy, with its formation, eV": {"r²SCAN": 2.88, "PBEsol": 2.62, "RPBE": 2.43, "spread": "0.45 eV, or 17% of their mean size"}, "r²SCAN migration volume": 7.7, "rates": {"r²SCAN unstable mode, i THz": 1.6, "r²SCAN Vineyard prefactor from form 1, in the fixed cell, THz": 1.1, "prefactor with thermal expansion, as used, THz": 9.5, "log10 of the passages over one such saddle each way, per second, over the number of defects in the lowest form": {"100 °C": {"r²SCAN": -5.9, "PBEsol": -5.6, "RPBE": -2.2, "spread": 3.7}, "300 °C": {"r²SCAN": 0.7, "PBEsol": 0.9, "RPBE": 3.1, "spread": 2.4}, "400 °C": {"r²SCAN": 2.5, "PBEsol": 2.7, "RPBE": 4.5, "spread": 2.0}}}, "log10 of the defect's own diffusion coefficient at 300 °C, in cm²/s": {"r²SCAN": -13.6, "PBEsol": -13.4, "RPBE": -11.2}, "limiting saddle, in r²SCAN": {"moving atoms": [{"element": "Au", "off the straight line": 0.05, "neighbours": {"Al": "3 at 2.54, 1 at 2.71", "Au": "1 at 2.66, 2 at 2.72"}, "Bader charge": -1.44, "Bader volume": 25.3}, {"element": "Al", "off the straight line": 0.01, "neighbours": {"Au": "1 at 2.54, 1 at 2.59, 2 at 2.75", "Al": "2 at 2.63, 1 at 2.66, 1 at 3.01, 2 at 3.05"}, "Bader charge": 1.4, "Bader volume": 9.6}], "structure": {"elements, in order": "Al64Au33", "positions": [[10.5145, 4.5144, 4.5144], [10.5329, 4.5308, 1.4841], [1.4952, 7.5176, 4.532], [10.5329, 1.4841, 4.5308], [1.4952, 4.532, 7.5176], [1.5509, 1.5058, 1.5058], [4.4175, 4.58, 4.5799], [4.4635, 4.5398, 1.4963], [7.5164, 7.5023, 4.5177], [7.5053, 7.4872, 1.5005], [10.5705, 10.4602, 4.5604], [10.5696, 10.447, 1.4738], [1.5104, 1.4986, 4.5195], [4.4634, 1.4963, 4.5398], [7.5164, 4.5178, 7.5023], [7.5116, 4.5271, 4.5271], [10.5276, 7.5176, 7.5176], [10.518, 7.5076, 4.5075], [1.5091, 10.5192, 7.5308], [7.5053, 1.5005, 7.4872], [10.5704, 4.5604, 10.4602], [10.5181, 4.5076, 7.5075], [1.5092, 7.5308, 10.5192], [10.5696, 1.4739, 10.447], [1.5105, 4.5195, 1.4986], [1.5089, 7.5244, 1.4877], [4.4871, 10.5068, 4.5174], [4.5186, 10.5374, 1.5005], [7.4794, 1.4786, 4.5642], [1.4958, 4.5296, 4.5296], [4.4903, 7.5211, 7.5211], [4.4792, 7.5133, 4.5312], [7.5036, 10.5056, 7.4949], [7.4989, 10.4825, 4.5384], [10.5297, 1.5031, 7.4982], [1.5089, 1.4878, 7.5244], [4.4871, 4.5174, 10.5068], [4.4792, 4.5312, 7.5133], [7.5036, 7.4949, 10.5056], [7.5107, 7.5147, 7.5147], [10.5183, 10.5082, 10.5082], [10.53, 10.5063, 7.5063], [1.5175, 1.5057, 10.5181], [4.5186, 1.5005, 10.5373], [7.4795, 4.5642, 1.4785], [7.4989, 4.5385, 10.4825], [10.5297, 7.4982, 1.5031], [10.53, 7.5063, 10.5062], [1.5175, 10.5182, 1.5056], [1.5122, 10.5187, 4.5114], [4.4874, 1.4961, 7.511], [1.4877, 7.5192, 7.5192], [4.5068, 10.5136, 10.5135], [4.4979, 10.5194, 7.52], [7.4579, 1.5636, 10.3565], [1.5122, 4.5115, 10.5187], [4.4874, 7.511, 1.4961], [4.4979, 7.52, 10.5194], [7.4579, 10.3565, 1.5635], [7.5324, 10.4689, 10.4689], [10.6849, 1.5584, 1.5583], [1.5091, 10.5178, 10.5178], [4.5495, 1.5092, 1.5092], [8.5331, 0.4555, 0.4554], [6.0355, -0.0262, -0.0263], [9.103, 3.0657, -0.1815], [9.103, -0.1815, 3.0657], [0.016, -0.0042, -0.0043], [3.0111, 3.0048, -0.0046], [5.9894, 6.0094, -0.0153], [9.0167, 8.9704, -0.0148], [3.0111, -0.0045, 3.0048], [5.8086, 3.1244, 3.1244], [9.0178, 6.0159, 3.0012], [5.9894, -0.0153, 6.0094], [9.0178, 3.0012, 6.0159], [9.0167, -0.0147, 8.9704], [0.0181, 6.0218, -0.0098], [3.0146, 9.0334, -0.0001], [0.0362, 3.0354, 3.0353], [2.9766, 6.0372, 3.0093], [5.9707, 8.9734, 3.0367], [0.0181, -0.0097, 6.0217], [2.9766, 3.0093, 6.0371], [6.0004, 6.0281, 6.028], [9.0165, 8.999, 6.0208], [3.0146, -0.0001, 9.0334], [5.9707, 3.0367, 8.9733], [9.0165, 6.0208, 8.999], [0.0218, 8.9997, 3.0088], [-0.0114, 6.017, 6.017], [2.9933, 9.0191, 6.0258], [0.0218, 3.0089, 8.9997], [2.9933, 6.0258, 9.0191], [6.001, 9.0079, 9.0079], [0.0008, 9.0213, 9.0213], [8.152, 2.2304, 2.2305]]}}}}, "for reference, copper's vacancy, calculated alike": {"migration barrier, eV": {"r²SCAN": 0.81, "PBEsol": 0.82, "RPBE": 0.69}, "activation energy, with its formation, eV": {"r²SCAN": 1.96, "PBEsol": 2.07, "RPBE": 1.68}}, "run_times": ["r²SCAN relaxation of the crystal, and its stresses in each functional, in our DFT code (3 atoms): 24 s on 16 vCPUs (AMD EPYC).", "r²SCAN relaxation in our DFT code, 3 runs (96 to 97 atoms): 7 to 8 s each on one H200.", "r²SCAN single point, with a search for lower electronic states, in our DFT code, 4 runs (96 to 97 atoms): 13 to 17 s each on one H200.", "PBEsol single point, with a search for lower electronic states, in our DFT code, 4 runs (96 to 97 atoms): 10 to 17 s each on one H200.", "RPBE single point, with a search for lower electronic states, in our DFT code, 4 runs (96 to 97 atoms): 10 to 12 s each on one H200.", "r²SCAN vibrations in our DFT code, 4 runs (96 to 97 atoms): 12 to 218 s each on one H200.", "search for forms and paths on a learned potential (97 atoms): 265 s on 16 vCPUs (AMD EPYC).", "r²SCAN single points on proposed structures in our DFT code (97 atoms): 8 s on one H200.", "r²SCAN climbing-image elastic band in our DFT code (97 atoms): 16 s on one H200."]}